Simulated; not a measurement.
{"title": "Diffusion of Li through IrSi, as an interstitial", "series": ["Guests in IrSi, between the sites", "Li in silicides, between the sites"], "method": "Plane-wave PAW DFT in our DFT code, in a neutral periodic cell of the ideal crystal, of fixed size, at 0 K, with no zero-point energy or spin–orbit coupling. The learned potential PET-OMat-S 1.0 proposed starting structures, and gives none of the values. r²SCAN relaxed them with quicker settings: a 2×2×2 k-mesh, a smearing of 0.2 eV, coarser grids, larger cores for a host's late metals, and plane waves that fade out around 390 eV. r²SCAN's energies are single points at those structures, on a 6×6×5 mesh (interpolated from a coarser one) with that cutoff at 570 eV and a search for lower electronic and magnetic states, and are extrapolated from a smearing of 0.1 eV to none. PBEsol, RPBE and optB86b-vdW gave single points on the coarse mesh, with spin only where r²SCAN has moments and with those structures stretched to each one's own lattice, and take r²SCAN's correction for the mesh.", "search": "The potential found 12 forms and tried 43 paths between them. r²SCAN then made 16 relaxations, screened the saddles that could matter by single points, and made 9 climbing-image elastic bands, from bent starts. No saddle's vibrations were calculated. The search lets the guest push out a host atom that stays near, but adds no other defect to the ideal crystal. This is diffusion through the perfect lattice, while in a real film grain boundaries are often much faster.", "definitions": "The migration barrier is the highest saddle of the lowest path found on which the guest can travel without end, over the defect's lowest form. The highest saddle over the guest's own element is the solution energy plus the barrier. The guest comes from body-centred cubic Li. A relaxation volume is by how much the defect would swell the crystal at a fixed shape (which the bulk modulus also assumes), and directions are on the conventional cell's three axes.", "known_errors": "Interstitials' barriers in compounds haven't been checked against measurements. In tests, a final mesh 1.6 times as dense moved 9 barriers by 0.01 eV on average (0.4% of their size, and 0.03 eV at most), and 21 vacancies' formation energies by 0.03 eV on average (1.4% of their size, and 0.13 eV at most). Cells of twice the size moved 14 barriers by 0.09 eV on average (3.0% of their size, and 0.39 eV at most), and 12 vacancies' formation energies by 0.07 eV on average (2.3% of their size, and 0.29 eV at most). VASP in our DFT code's place moved 7 barriers by 0.01 eV on average (0.3% of their size, and 0.02 eV at most), and 4 vacancies' formation energies by 0.01 eV on average (0.3% of their size, and 0.02 eV at most). The search can miss a lower path or form. Of 53 routes that a test searched again, twice as hard and with other potentials, 4 ended with a saddle or a resting form over 0.1 eV lower, and 2 with one that much higher, by up to 23% of the barrier. ", "host": {"name": "IrSi", "structure": "MnP type", "space_group": "Pnma (62)", "r²SCAN lattice constants, Å": [5.54, 3.259, 6.265], "r²SCAN bulk modulus, GPa": 242, "supercell": "96 sites, at least 11.61 Å from their images", "formation energy, eV per atom": {"r²SCAN": -0.73, "PBEsol": -0.73, "RPBE": -0.66, "optB86b-vdW": -0.65}, "r²SCAN mean Bader charges, e": {"Ir": -1.32, "Si": 1.32}, "r²SCAN chemical potentials, in eV from the pure elements'": {"Ir-rich": {"Ir": 0.0, "Si": -1.46}, "Si-rich": {"Ir": -1.46, "Si": 0.0}}}, "values": {"migration barrier, eV": {"r²SCAN": 1.47, "PBEsol": 1.42, "RPBE": 1.37, "optB86b-vdW": 1.52}, "solution energy, eV": {"r²SCAN": 0.47, "PBEsol": 0.51, "RPBE": 0.5, "optB86b-vdW": 0.39}, "highest saddle over the guest's own element, eV": {"r²SCAN": 1.95, "PBEsol": 1.94, "RPBE": 1.87, "optB86b-vdW": 1.91}, "directions": "That barrier is for travel along [0 1 0] or any equivalent.", "migration barrier within the (1 0 0) plane or any equivalent, eV": {"r²SCAN": 1.6, "PBEsol": 1.71, "RPBE": 1.5, "optB86b-vdW": 1.65}, "migration barrier in all three dimensions, eV": {"r²SCAN": 2.2, "PBEsol": 2.28, "RPBE": 2.05, "optB86b-vdW": 2.15}, "agreement": "r²SCAN, PBEsol, RPBE and optB86b-vdW put the migration barrier from 1.37 to 1.52 eV, a spread of 10% of r²SCAN's value."}, "rates": {"about": "Each is log₁₀ of a rate in s⁻¹, as ν exp(−E/kT) with that functional's energy. ν is 8.1 THz, the frequency in a sine-shaped well of the limiting hop's r²SCAN height, length and mass. That leaves out the entropy and the number of equivalent hops, which can add two or more decades, and an error of 0.1 eV is 0.75 decades at 400 °C.", "one interstitial's passages over the highest saddle": {"100 °C": {"r²SCAN": -7.0, "PBEsol": -6.3, "RPBE": -5.6, "optB86b-vdW": -7.6}, "400 °C": {"r²SCAN": 1.9, "PBEsol": 2.3, "RPBE": 2.7, "optB86b-vdW": 1.6}, "800 °C": {"r²SCAN": 6.0, "PBEsol": 6.2, "RPBE": 6.5, "optB86b-vdW": 5.8}}}, "the lowest form, in r²SCAN": {"form": "The guest lies off the sites, 1.94 Å from the nearest.", "guest's nearest atoms' distances, Å": {"Si": [2.18, 2.18, 2.24, 2.32], "Ir": [2.42, 2.42, 2.46, 2.46, 2.47, 2.69]}, "guest's Bader charge, e": 0.8, "guest's Bader volume, Å³": 2.2, "guest's moment, μB": 0.0, "relaxation volume, Å³": 7.2, "atoms around the guest (x y z from it, Å)": "Si 0.28 1.84 -1.15; Si 0.28 -1.84 -1.15; Si -0.59 0.00 2.16; Si 2.32 0.00 -0.17; Ir -1.52 -1.76 0.66; Ir -1.52 1.77 0.66; Ir 1.26 1.75 1.19; Ir 1.26 -1.75 1.18; Ir -1.54 0.00 -1.93; Ir 1.21 0.00 -2.40; Si -3.24 0.00 -0.21"}, "the highest saddle, in r²SCAN": {"on a hop in which": "the guest moves 1.81 Å and an atom of Si moves 1.72 Å", "guest's nearest atoms' distances, Å": {"Si": [2.2, 2.4, 2.79], "Ir": [2.33, 2.37, 2.61, 2.65]}, "guest's Bader charge, e": 0.83, "guest's Bader volume, Å³": 2.7, "guest's moment, μB": 0.0, "relaxation volume, Å³": 10.9, "atoms around the guest (x y z from it, Å)": "Si 0.18 -0.41 -2.16; Ir -1.02 -0.46 2.04; Ir 1.87 -0.47 1.38; Si -2.05 1.18 0.38; Ir 1.74 1.33 -1.43; Ir -1.05 1.52 -1.90; Si -1.95 -1.96 0.34; Si 0.04 2.89 -0.35; Ir 1.72 -2.13 -1.40; Si 0.74 1.15 2.79; Ir -1.05 -2.33 -1.90; Ir -0.99 2.77 1.86; Ir 1.79 2.69 1.29"}, "path": {"about": "Energies here are r²SCAN's with the quicker settings, over form A, which is the lowest with the final ones. These hops can be repeated without end, and each round advances the guest by 3.26 Å along [0 1 0] on average.", "forms": {"A": {"energy, eV": 0.0, "form": "The guest lies off the sites, 1.94 Å from the nearest."}, "B": {"energy, eV": 1.41, "form": "The guest is on a site of Si, 0.34 Å from its centre. An atom of Si lies off the sites, 2.16 Å from the guest."}}, "hops": [{"from": "A", "to": "B", "in which": "the guest moves 1.81 Å and an atom of Si moves 1.72 Å", "top, eV": 1.44}, {"from": "B", "to": "A", "in which": "the guest moves 1.81 Å and an atom of Si moves 1.72 Å", "top, eV": 1.44}]}, "run_times": ["r²SCAN relaxation of the perfect supercell, in our DFT code (96 atoms): 40 s on 16 vCPUs (AMD EPYC).", "r²SCAN single points at the full cutoff, on the fine mesh with a search for lower electronic states, and on the coarse mesh, in our DFT code, 6 runs (96 to 97 atoms): 30 to 41 s each on one H100.", "single points in PBEsol, RPBE, optB86b-vdW, in our DFT code, 2 runs (96 to 97 atoms): 12 to 25 s each on one H100.", "relaxations of a reference crystal or molecule in each functional, in our DFT code, 8 runs (1 to 8 atoms): 8 to 105 s each on 8 vCPUs (AMD EPYC).", "a search for forms and paths with the learned potential PET-OMat-S 1.0, which only proposes structures (97 atoms): 546 s on 8 vCPUs (Intel Xeon).", "a stretch of the search for the lowest path, which is many r²SCAN relaxations and elastic bands, in our DFT code (97 atoms): 134 s on one H100."]}